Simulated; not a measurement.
{"reaction": "MoOF4 + SiH2 → MoO(SiH2F)F3", "what": "Insertion in the gas: SiH2 inserts into the Mo–F bond.", "about": "One reaction of two uncharged molecules in the gas. The first is a precursor for atomic layer or chemical vapour deposition, a fragment of one or the product of its earlier exchanges, and the other a co-reactant, etchant, by-product or radical that it may meet. Such reactions run where doses overlap, and are only analogues of those on a surface. The reaction was listed by rule, so the same pair may react faster in another way, and its molecules may never have been made. Each is taken as a monomer, though some, such as BH3 and many of Al's, dimerise. Formulas show which atoms are joined, and no multiple bonds.", "method": {"program": "PySCF 2.15.1, in Gaussian basis sets with density fitting. Elements beyond Kr have scalar-relativistic core potentials, and lighter ones no relativity.", "search": "The learned potential OrbMol-v2 searched each molecule's shapes, conformers and spins. It sought the path from random guesses with the bonds half made, and by drawing the free molecules together, and followed each saddle down on both sides. Isomers of one complex are taken to interconvert freely.", "structures": "The lowest few forms of each molecule and the lowest path's saddles were relaxed in ωB97X-D3(BJ), in def2-TZVP with def2-SVP on C and H. So were that path's intermediates, and the reactants' complex and the deepest one where the potential binds them by over 34 kJ/mol, in one whole spin. That functional also gave the harmonic vibrations (by finite differences), the dipoles, the Mayer bond orders and the Hirshfeld charges, whose free atoms are spherical, spin-restricted Hartree–Fock ones.", "energies": "Single points on those structures in def2-TZVPD, with no counterpoise correction. ωB97M-V is the main method, and each molecule has the spin that is lowest in it. Open shells are unrestricted, and so is a singlet saddle, pair's complex or molecule with a partly filled d shell, where ωB97X-D3(BJ) finds that lower. Those states were tested for stability only in that functional, from which the others start. The d⁰ molecules of Cr, Ru and Os were tested too, unless a doubt says otherwise, but are taken as open shells only where all four functionals prefer that by 8 kJ/mol or more, since exact exchange favours it. Other singlet molecules are restricted and untested. r²SCAN has no exact exchange, and usually puts barriers too low. Spin–orbit coupling is left out, but for the levels of free O, OH and halogen atoms, which are from separate first-order PBE0 runs in our DFT code.", "CCSD(T)": "On restricted Hartree–Fock orbitals with a frozen core, in def2-TZVPP, plus MP2's change on going to def2-QZVPP. It isn't extrapolated to a complete basis. Transition metals' outer s and p shells, and the d shells of Ga to Br and In to I, are correlated in these valence bases with no counterpoise correction, which overbinds their saddles and complexes (by up to 26 kJ/mol, or 39%, in a few tests in MP2).", "thermal_terms": "Ideal gases at 1 bar, of rigid rotors with unscaled harmonic vibrations, each in one conformer. The entropy of modes under about 100 cm⁻¹ is damped by Grimme's formula. All the methods share these terms.", "rates": "Transition-state theory from the free reactants over each saddle, with Eckart's tunnelling. That is in series with their meeting, as hard spheres 5 Å across, and with the products' parting, by detailed balance with such a meeting (or for a single product, with its falling apart at kT/h). They're forward rates, in the limit of high pressure, with any complex in a steady state. An error of 10 kJ/mol changes one eightfold at 300 °C. The shared entropies' error can be tenfold too, and isn't in the spread."}, "known_errors": ["Against measurements on small molecules, ωB97M-V missed three of our five marks. Its reaction enthalpies are off by 7 kJ/mol on average (8%) in 27 cases with no transition metal, which passed, and by 20 (24%) in 14 with one, which missed. Its 16 rates of abstraction are off threefold on average, which passed. Its 12 other rates are off twentyfold, and their changes between like cases by 106%, which missed. The worst are its only two of transition metals: Ti(NMe2)4 with NH3 is ten million times too slow, for no known reason, and Fe(CO)4 with H2, which changes spin, 20,000 times too fast. Its 20 activation energies are off by 7 kJ/mol (42%), which missed. In that order CCSD(T), which lacks that Ti case, is off by 6%, 16%, elevenfold, eightfold and 21%. Four more cases have no calculated rate. Nearly all the rates are of silanes and germanes, and none is of Mo, W, Ru, Rh or Ir, nor of an exchange between centres, a silylation, an addition to an oxo or a transfer of O.", "In 47 random cases with a rate, most of them small, a separate search from other random starts gave one over ten times higher in 1 (2%), by 300,000 times, and over ten times lower in 2.", "DFT refines only the potential's lowest saddle for a stage, unless that fails. "], "molecules": {"MoOF4": {"spin": "singlet", "reacting_bonds": ["Mo–F 1.84 Å, order 0.90"], "charges_e": ["Mo +1.13"], "dipole_D": 0.24, "symmetry_number": 4}, "SiH2": {"spin": "singlet", "dipole_D": 0.27, "symmetry_number": 2}, "MoO(SiH2F)F3": {"spin": "singlet", "reacting_bonds": ["Mo–Si 2.53 Å, order 0.90", "Si–F 1.60 Å, order 1.10"], "charges_e": ["Mo +0.92", "Si +0.31"], "dipole_D": 0.94, "symmetry_number": 1}}, "the_parted_bond_in_the_product": "Mo–F 3.48 Å, order 0.00", "reaction_enthalpy_at_298_K_kJ_mol": {"ωB97M-V": -259.2, "PW6B95-D3(BJ)": -267.1, "PBE0-D3(BJ)": -268.6, "r²SCAN-D4": -258.4, "CCSD(T)": -262.1, "range": "10.2 kJ/mol, 4% of their mean size", "signs": "agree"}, "of_which_zero_point_kJ_mol": 15.9, "reaction_entropy_at_298_K_J_mol_K": -132.7, "ωB97M-V_reaction_free_energy_at_1_bar_kJ_mol": {"100 °C": -209.2, "200 °C": -195.3, "300 °C": -181.4, "400 °C": -167.6}, "paths": [{"whole_spin": "singlet", "tries": 88, "path": "The lowest found. A lower one may exist.", "stages": [{"no_barrier": "On the potential the free reactants can fall together into the product with no barrier. ωB97X-D3(BJ) single points at 20 places on that approach, from +0 to -265 kJ/mol over those molecules in their lowest spins, show none over 4 kJ/mol, though one between two of them wouldn't show, and that functional and basis tend to bind more than ωB97M-V does."}]}], "rates": {"no_saddle": "The methods enter only by the reaction's free energy, so their agreement says nothing of the rate's error.", "°C": [100, 200, 300, 400], "log10_rate_constant_cm3_per_molecule_and_s": {"hard spheres": [-9.4, -9.3, -9.3, -9.2]}, "ωB97M-V_log10_chance_per_collision": [0.0, 0.0, 0.0, 0.0], "ωB97M-V_limited_at_300_°C_by": "the reactants' meeting, so this is only a ceiling, and the need to line up can make the real rate far lower"}, "doubts": ["A single product has to lose its energy in collisions, so at a reactor's low pressure the rate can be far lower, or the product may fall apart in another way."], "run_times": ["search over shapes, conformers and spins, with the learned potential OrbMol-v2, 3 runs (3 to 9 atoms): 13 to 28 s each on 4 vCPUs (AMD EPYC, Intel Xeon).", "ωB97X-D3(BJ) relaxations and vibrations, and single points in four functionals, in PySCF, 2 runs (6 to 9 atoms): 175 to 670 s each on 8 vCPUs (AMD EPYC, Intel Xeon).", "ωB97X-D3(BJ) relaxations and vibrations, and single points in four functionals, in PySCF (3 atoms): 13 s on 4 vCPUs (AMD EPYC).", "search for a reaction's path, with the learned potential OrbMol-v2 (9 atoms): 158 s on 16 vCPUs (Intel Xeon).", "ωB97X-D3(BJ) single points along a path, in PySCF (9 atoms): 208 s on 8 vCPUs (AMD EPYC).", "ωB97X-D3(BJ) relaxation of a complex, in PySCF (9 atoms): 836 s on 8 vCPUs (AMD EPYC).", "CCSD(T) in a triple-zeta basis, and MP2 in that and a quadruple-zeta one, in PySCF (6 atoms): 485 s on 8 vCPUs (AMD EPYC).", "CCSD(T) in a triple-zeta basis, and MP2 in that and a quadruple-zeta one, in PySCF (3 atoms): 7 s on 4 vCPUs (AMD EPYC).", "CCSD(T) in a triple-zeta basis, and MP2 in that and a quadruple-zeta one, in PySCF (9 atoms): 1,466 s on 16 vCPUs (AMD EPYC)."]}